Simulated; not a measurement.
{"series": "On a face-centred cubic metal's (111) face with an adatom, a metal atom takes 1 HCOO", "what_changes": "the metal", "about": "These values are gathered from the members' own records, and the series may have further members that aren't given here. A pair of members is compared in the methods that have both. The methods disagree on it if two put it in opposite orders, each by more than any stated margin, and it's otherwise too close to tell if one is within that margin. Signs are counted likewise. A percentage is null where the mean size is within the margin. Agreement between methods doesn't show that they're right.", "quantities": [{"quantity": "the energy to take up the last ligand from its acid, in eV", "methods_and_checks": ["A model of a step in thermal atomic layer etching. Materials and reagents are varied systematically, so this pair needn't be a known or workable etch. Each value is the energy of its equation's right side less the left, so a large positive one is a very unfavourable step. What isn't in square brackets is a gas. Each gas is the one written molecule, though some would condense or form dimers, as those of Al and Ga do strongly. Plane-wave PAW DFT, with no zero-point terms. Learned potentials proposed the structures, r²SCAN+rVV10 converged them, and any other method is a single point on those. RPBE has no dispersion term, so can put a state that dispersion binds, as it does a large adsorbed molecule, far too high. This sort of step hasn't been checked against measurements on surfaces."], "members": [{"member": "Cu", "note": "[surface] + HCOOH → [Cu with 1 HCOO] + 0.5 H₂.", "r²SCAN+rVV10": -1.22, "rev-vdW-DF2": -0.89, "RPBE": -0.33}, {"member": "Ir", "note": "[surface] + HCOOH → [Ir with 1 HCOO] + 0.5 H₂.", "r²SCAN+rVV10": -1.71, "rev-vdW-DF2": -1.41, "RPBE": -0.68}, {"member": "Ni", "note": "[surface] + HCOOH → [Ni with 1 HCOO] + 0.5 H₂.", "r²SCAN+rVV10": -1.72, "rev-vdW-DF2": -1.27, "RPBE": -0.67}, {"member": "Rh", "note": "[surface] + HCOOH → [Rh with 1 HCOO] + 0.5 H₂. Its own record lists a doubt.", "r²SCAN+rVV10": -1.41, "rev-vdW-DF2": -1.24, "RPBE": -0.55}], "agreement": {"margin": 0.03, "rev-vdW-DF2 against r²SCAN+rVV10": {"on_each_member's_sign": {"agree": 4, "disagree": 0}, "on_each_pair's_order": {"agree": 4, "disagree": 0, "too_close_to_tell": 2}, "mean_difference": 0.312, "mean_absolute_difference_as_percent_of_the_mean_size": 20.6, "mean_absolute_difference_in_changes_between_members_as_percent_of_their_mean_size": 48.3}, "RPBE against r²SCAN+rVV10": {"on_each_member's_sign": {"agree": 4, "disagree": 0}, "on_each_pair's_order": {"agree": 5, "disagree": 0, "too_close_to_tell": 1}, "mean_difference": 0.957, "mean_absolute_difference_as_percent_of_the_mean_size": 63.2, "mean_absolute_difference_in_changes_between_members_as_percent_of_their_mean_size": 39.4}}}, {"quantity": "the energy for the atom to leave with its ligands, in eV", "methods_and_checks": ["A model of a step in thermal atomic layer etching. Materials and reagents are varied systematically, so this pair needn't be a known or workable etch. Each value is the energy of its equation's right side less the left, so a large positive one is a very unfavourable step. What isn't in square brackets is a gas. Each gas is the one written molecule, though some would condense or form dimers, as those of Al and Ga do strongly. Plane-wave PAW DFT, with no zero-point terms. Learned potentials proposed the structures, r²SCAN+rVV10 converged them, and any other method is a single point on those. RPBE has no dispersion term, so can put a state that dispersion binds, as it does a large adsorbed molecule, far too high. This sort of step hasn't been checked against measurements on surfaces."], "members": [{"member": "Cu", "note": "[Cu with 1 HCOO] → [flat surface] + Cu(HCOO).", "r²SCAN+rVV10": 3.41, "rev-vdW-DF2": 2.84, "RPBE": 1.98}, {"member": "Ir", "note": "[Ir with 1 HCOO] → [flat surface] + Ir(HCOO). In r²SCAN+rVV10 another spin of Ir(HCOO) lies within 0.3 eV, which the other methods didn't calculate and may prefer.", "r²SCAN+rVV10": 6.4, "rev-vdW-DF2": 6.26, "RPBE": 4.89}, {"member": "Ni", "note": "[Ni with 1 HCOO] → [flat surface] + Ni(HCOO).", "r²SCAN+rVV10": 3.75, "rev-vdW-DF2": 3.5, "RPBE": 2.53}, {"member": "Rh", "note": "[Rh with 1 HCOO] → [flat surface] + Rh(HCOO). Its own record lists a doubt.", "r²SCAN+rVV10": 4.47, "rev-vdW-DF2": 4.55, "RPBE": 3.31}], "agreement": {"margin": 0.03, "all methods but RPBE": {"on_each_member's_sign": {"agree": 4, "disagree": 0}, "on_each_pair's_order": {"agree": 6, "disagree": 0}}, "all methods": {"on_each_member's_sign": {"agree": 4, "disagree": 0}, "on_each_pair's_order": {"agree": 6, "disagree": 0}}, "rev-vdW-DF2 against r²SCAN+rVV10": {"on_each_member's_sign": {"agree": 4, "disagree": 0}, "on_each_pair's_order": {"agree": 6, "disagree": 0}, "mean_difference": -0.22, "mean_absolute_difference_as_percent_of_the_mean_size": 5.8, "mean_absolute_difference_in_changes_between_members_as_percent_of_their_mean_size": 21.3}, "RPBE against r²SCAN+rVV10": {"on_each_member's_sign": {"agree": 4, "disagree": 0}, "on_each_pair's_order": {"agree": 6, "disagree": 0}, "mean_difference": -1.33, "mean_absolute_difference_as_percent_of_the_mean_size": 29.5, "mean_absolute_difference_in_changes_between_members_as_percent_of_their_mean_size": 13.0}}}, {"quantity": "the energy of the whole removal from this site, in eV", "methods_and_checks": ["A model of a step in thermal atomic layer etching. Materials and reagents are varied systematically, so this pair needn't be a known or workable etch. Each value is the energy of its equation's right side less the left, so a large positive one is a very unfavourable step. What isn't in square brackets is a gas. Each gas is the one written molecule, though some would condense or form dimers, as those of Al and Ga do strongly. Plane-wave PAW DFT, with no zero-point terms. Learned potentials proposed the structures, r²SCAN+rVV10 converged them, and any other method is a single point on those. RPBE has no dispersion term, so can put a state that dispersion binds, as it does a large adsorbed molecule, far too high. This sort of step hasn't been checked against measurements on surfaces."], "members": [{"member": "Cu", "note": "[surface] + HCOOH → [flat surface] + Cu(HCOO) + 0.5 H₂.", "r²SCAN+rVV10": 2.19, "rev-vdW-DF2": 1.95, "RPBE": 1.65}, {"member": "Ir", "note": "[surface] + HCOOH → [flat surface] + Ir(HCOO) + 0.5 H₂. In r²SCAN+rVV10 another spin of Ir(HCOO) lies within 0.3 eV, which the other methods didn't calculate and may prefer.", "r²SCAN+rVV10": 4.69, "rev-vdW-DF2": 4.86, "RPBE": 4.22}, {"member": "Ni", "note": "[surface] + HCOOH → [flat surface] + Ni(HCOO) + 0.5 H₂.", "r²SCAN+rVV10": 2.03, "rev-vdW-DF2": 2.23, "RPBE": 1.86}, {"member": "Rh", "note": "[surface] + HCOOH → [flat surface] + Rh(HCOO) + 0.5 H₂. Its own record lists a doubt.", "r²SCAN+rVV10": 3.07, "rev-vdW-DF2": 3.31, "RPBE": 2.76}], "agreement": {"margin": 0.03, "all methods but RPBE": {"on_each_member's_sign": {"agree": 4, "disagree": 0}, "on_each_pair's_order": {"agree": 5, "disagree": 1}}, "all methods": {"on_each_member's_sign": {"agree": 4, "disagree": 0}, "on_each_pair's_order": {"agree": 5, "disagree": 1}}, "rev-vdW-DF2 against r²SCAN+rVV10": {"on_each_member's_sign": {"agree": 4, "disagree": 0}, "on_each_pair's_order": {"agree": 5, "disagree": 1}, "mean_difference": 0.0925, "mean_absolute_difference_as_percent_of_the_mean_size": 7.1, "mean_absolute_difference_in_changes_between_members_as_percent_of_their_mean_size": 16.6}, "RPBE against r²SCAN+rVV10": {"on_each_member's_sign": {"agree": 4, "disagree": 0}, "on_each_pair's_order": {"agree": 5, "disagree": 1}, "mean_difference": -0.373, "mean_absolute_difference_as_percent_of_the_mean_size": 12.4, "mean_absolute_difference_in_changes_between_members_as_percent_of_their_mean_size": 14.3}}}, {"quantity": "the energy of the whole removal from the bulk crystal, in eV", "methods_and_checks": ["A model of a step in thermal atomic layer etching. Materials and reagents are varied systematically, so this pair needn't be a known or workable etch. Each value is the energy of its equation's right side less the left, so a large positive one is a very unfavourable step. What isn't in square brackets is a gas. Each gas is the one written molecule, though some would condense or form dimers, as those of Al and Ga do strongly. Plane-wave PAW DFT, with no zero-point terms. Learned potentials proposed the structures, r²SCAN+rVV10 converged them, and any other method is a single point on those. RPBE has no dispersion term, so can put a state that dispersion binds, as it does a large adsorbed molecule, far too high. This sort of step hasn't been checked against measurements on surfaces."], "members": [{"member": "Cu", "note": "[Cu's share of the crystal] + HCOOH → Cu(HCOO) + 0.5 H₂.", "r²SCAN+rVV10": 3.16, "rev-vdW-DF2": 2.77, "RPBE": 2.37}, {"member": "Ir", "note": "[Ir's share of the crystal] + HCOOH → Ir(HCOO) + 0.5 H₂. In r²SCAN+rVV10 another spin of Ir(HCOO) lies within 0.3 eV, which the other methods didn't calculate and may prefer.", "r²SCAN+rVV10": 6.83, "rev-vdW-DF2": 6.84, "RPBE": 6.01}, {"member": "Ni", "note": "[Ni's share of the crystal] + HCOOH → Ni(HCOO) + 0.5 H₂.", "r²SCAN+rVV10": 3.34, "rev-vdW-DF2": 3.37, "RPBE": 2.86}, {"member": "Rh", "note": "[Rh's share of the crystal] + HCOOH → Rh(HCOO) + 0.5 H₂. Its own record lists a doubt.", "r²SCAN+rVV10": 4.65, "rev-vdW-DF2": 4.93, "RPBE": 4.05}], "agreement": {"margin": 0.03, "all methods but RPBE": {"on_each_member's_sign": {"agree": 4, "disagree": 0}, "on_each_pair's_order": {"agree": 6, "disagree": 0}}, "all methods": {"on_each_member's_sign": {"agree": 4, "disagree": 0}, "on_each_pair's_order": {"agree": 6, "disagree": 0}}, "rev-vdW-DF2 against r²SCAN+rVV10": {"on_each_member's_sign": {"agree": 4, "disagree": 0}, "on_each_pair's_order": {"agree": 6, "disagree": 0}, "mean_difference": -0.0175, "mean_absolute_difference_as_percent_of_the_mean_size": 3.9, "mean_absolute_difference_in_changes_between_members_as_percent_of_their_mean_size": 16.5}, "RPBE against r²SCAN+rVV10": {"on_each_member's_sign": {"agree": 4, "disagree": 0}, "on_each_pair's_order": {"agree": 6, "disagree": 0}, "mean_difference": -0.673, "mean_absolute_difference_as_percent_of_the_mean_size": 15.0, "mean_absolute_difference_in_changes_between_members_as_percent_of_their_mean_size": 9.8}}}]}